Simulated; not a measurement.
{"reaction": "SnCl2 + SiCl3 → SnCl + SiCl4", "what": "Abstraction in the gas: SiCl3 takes Cl from Sn.", "about": "One reaction of two uncharged molecules in the gas. The first is a precursor for atomic layer or chemical vapour deposition, a fragment of one or the product of its earlier exchanges, and the other a co-reactant, etchant, by-product or radical that it may meet. Such reactions run where doses overlap, and are only analogues of those on a surface. The reaction was listed by rule, so the same pair may react faster in another way, and its molecules may never have been made. Each is taken as a monomer, though some, such as BH3 and many of Al's, dimerise. Formulas show which atoms are joined, and no multiple bonds.", "method": {"program": "PySCF 2.15.1, in Gaussian basis sets with density fitting. Elements beyond Kr have scalar-relativistic core potentials, and lighter ones no relativity.", "search": "The learned potential OrbMol-v2 searched each molecule's shapes, conformers and spins. It sought the path from random guesses with the bonds half made, and by drawing the free molecules together, and followed each saddle down on both sides. Isomers of one complex are taken to interconvert freely.", "structures": "The lowest few forms of each molecule and the lowest path's saddles were relaxed in ωB97X-D3(BJ), in def2-TZVP with def2-SVP on C and H. So were that path's intermediates, and the reactants' complex and the deepest one where the potential binds them by over 34 kJ/mol, in one whole spin. That functional also gave the harmonic vibrations (by finite differences), the dipoles, the Mayer bond orders and the Hirshfeld charges, whose free atoms are spherical, spin-restricted Hartree–Fock ones.", "energies": "Single points on those structures in def2-TZVPD, with no counterpoise correction. ωB97M-V is the main method, and each molecule has the spin that is lowest in it. Open shells are unrestricted, and so is a singlet saddle, pair's complex or molecule with a partly filled d shell, where ωB97X-D3(BJ) finds that lower. Those states were tested for stability only in that functional, from which the others start. The d⁰ molecules of Cr, Ru and Os were tested too, unless a doubt says otherwise, but are taken as open shells only where all four functionals prefer that by 8 kJ/mol or more, since exact exchange favours it. Other singlet molecules are restricted and untested. r²SCAN has no exact exchange, and usually puts barriers too low. Spin–orbit coupling is left out, but for the levels of free O, OH and halogen atoms, which are from separate first-order PBE0 runs in our DFT code.", "CCSD(T)": "On restricted Hartree–Fock orbitals with a frozen core, in def2-TZVPP, plus MP2's change on going to def2-QZVPP. It isn't extrapolated to a complete basis. Transition metals' outer s and p shells, and the d shells of Ga to Br and In to I, are correlated in these valence bases with no counterpoise correction, which overbinds their saddles and complexes (by up to 26 kJ/mol, or 39%, in a few tests in MP2).", "thermal_terms": "Ideal gases at 1 bar, of rigid rotors with unscaled harmonic vibrations, each in one conformer. The entropy of modes under about 100 cm⁻¹ is damped by Grimme's formula. All the methods share these terms.", "rates": "Transition-state theory from the free reactants over each saddle, with Eckart's tunnelling. That is in series with their meeting, as hard spheres 5 Å across, and with the products' parting, by detailed balance with such a meeting (or for a single product, with its falling apart at kT/h). They're forward rates, in the limit of high pressure, with any complex in a steady state. An error of 10 kJ/mol changes one eightfold at 300 °C. The shared entropies' error can be tenfold too, and isn't in the spread."}, "known_errors": ["Against measurements on small molecules, ωB97M-V missed three of our five marks. Its reaction enthalpies are off by 7 kJ/mol on average (8%) in 27 cases with no transition metal, which passed, and by 20 (24%) in 14 with one, which missed. Its 16 rates of abstraction are off threefold on average, which passed. Its 12 other rates are off twentyfold, and their changes between like cases by 106%, which missed. The worst are its only two of transition metals: Ti(NMe2)4 with NH3 is ten million times too slow, for no known reason, and Fe(CO)4 with H2, which changes spin, 20,000 times too fast. Its 20 activation energies are off by 7 kJ/mol (42%), which missed. In that order CCSD(T), which lacks that Ti case, is off by 6%, 16%, elevenfold, eightfold and 21%. Four more cases have no calculated rate. Nearly all the rates are of silanes and germanes, and none is of Mo, W, Ru, Rh or Ir, nor of an exchange between centres, a silylation, an addition to an oxo or a transfer of O.", "In 47 random cases with a rate, most of them small, a separate search from other random starts gave one over ten times higher in 1 (2%), by 300,000 times, and over ten times lower in 2.", "DFT refines only the potential's lowest saddle for a stage, unless that fails. "], "molecules": {"SnCl2": {"spin": "singlet", "reacting_bonds": ["Sn–Cl 2.35 Å, order 1.01"], "charges_e": ["Sn +0.49"], "dipole_D": 3.31, "symmetry_number": 2}, "SiCl3": {"spin": "doublet", "dipole_D": 0.59, "symmetry_number": 3}, "SnCl": {"spin": "doublet", "charges_e": ["Sn +0.26"], "dipole_D": 2.7, "symmetry_number": 1}, "SiCl4": {"spin": "singlet", "reacting_bonds": ["Si–Cl 2.02 Å, order 1.25"], "charges_e": ["Si +0.34"], "dipole_D": 0.01, "symmetry_number": 12}}, "reaction_enthalpy_at_298_K_kJ_mol": {"ωB97M-V": -68.2, "PW6B95-D3(BJ)": -47.4, "PBE0-D3(BJ)": -49.0, "r²SCAN-D4": -42.2, "CCSD(T)": -60.4, "range": "26.0 kJ/mol, 49% of their mean size", "signs": "agree"}, "of_which_zero_point_kJ_mol": 3.2, "reaction_entropy_at_298_K_J_mol_K": -39.8, "ωB97M-V_reaction_free_energy_at_1_bar_kJ_mol": {"100 °C": -53.3, "200 °C": -49.4, "300 °C": -45.6, "400 °C": -41.8}, "paths": [{"whole_spin": "doublet", "tries": 312, "path": "The lowest found. A lower one may exist.", "stages": [{"saddle_between": "the reactants' complex and the products' complex, by descents in DFT", "imaginary_mode_cm-1": "28i", "enthalpy_over_the_free_reactants_at_298_K_kJ_mol": {"ωB97M-V": -30.1, "PW6B95-D3(BJ)": -34.3, "PBE0-D3(BJ)": -37.5, "r²SCAN-D4": -32.3, "CCSD(T)": -26.5, "range": "11.0 kJ/mol, 34% of their mean size", "signs": "agree"}, "of_which_zero_point_kJ_mol": 3.0, "entropy_at_298_K_J_mol_K": -177.2, "parting": ["Sn–Cl 2.64 Å, order 0.47"], "forming": ["Si–Cl 2.28 Å, order 0.76"], "other_bonds_between_the_two": ["Sn–Si 2.75 Å, order 0.52"], "charge_on_the_first_reactants_atoms_e": 0.04, "spin_on_them": 0.59, "structure_Å": "Sn 0.00 0.00 0.00; Cl 2.41 0.33 1.05; Cl 0.15 -2.34 0.15; Cl 0.46 2.62 2.53; Si 0.75 0.61 2.58; Cl 1.95 0.16 4.15; Cl -1.03 -0.29 3.20"}], "lowest_complexes_found": [{"what": "the reactants' complex", "enthalpy_over_the_free_reactants_at_298_K_kJ_mol": {"ωB97M-V": -77.6, "PW6B95-D3(BJ)": -68.0, "PBE0-D3(BJ)": -79.0, "r²SCAN-D4": -72.9, "range": "11.0 kJ/mol, 15% of their mean size", "signs": "agree"}, "entropy_at_298_K_J_mol_K": -160.4, "parting": ["Sn–Cl 2.33 Å, order 1.00"], "forming": ["Si–Cl 3.88 Å, order 0.04"], "other_bonds_between_the_two": ["Sn–Si 2.58 Å, order 0.82"], "charge_on_the_first_reactants_atoms_e": -0.04, "spin_on_them": 0.76}]}], "rates": {"°C": [100, 200, 300, 400], "log10_rate_constant_cm3_per_molecule_and_s": {"ωB97M-V": [-11.6, -12.3, -12.8, -13.2], "PW6B95-D3(BJ)": [-11.0, -11.9, -12.5, -12.8], "PBE0-D3(BJ)": [-10.6, -11.5, -12.2, -12.6], "r²SCAN-D4": [-11.3, -12.1, -12.6, -13.0], "CCSD(T)": [-12.1, -12.7, -13.2, -13.4], "range": [1.5, 1.2, 1.0, 0.8]}, "ωB97M-V_log10_chance_per_collision": [-1.9, -2.8, -3.3, -3.7], "ωB97M-V_limited_at_300_°C_by": "a saddle", "ωB97M-V_tunnelling_factor_at_the_highest_saddle": [1.0, 1.0, 1.0, 1.0]}, "doubts": ["Some of these results are doubtful; see the notes after them."], "notes_on_the_results": {"doubts": ["Its highest saddle lies below the free reactants in electronic energy, where transition-state theory overstates the rate. No barrier was sought on the way into the complex before it."]}, "run_times": ["search over shapes, conformers and spins, with the learned potential OrbMol-v2, 4 runs (2 to 5 atoms): 9 to 13 s each on 4 vCPUs (AMD EPYC, Intel Xeon).", "ωB97X-D3(BJ) relaxations and vibrations, and single points in four functionals, in PySCF, 3 runs (2 to 4 atoms): 34 to 217 s each on 4 vCPUs (AMD EPYC).", "ωB97X-D3(BJ) relaxations and vibrations, and single points in four functionals, in PySCF (5 atoms): 105 s on 8 vCPUs (AMD EPYC).", "search for a reaction's path, with the learned potential OrbMol-v2, 2 runs (7 atoms): 111 to 240 s each on 16 vCPUs (AMD EPYC).", "ωB97X-D3(BJ) saddle search and vibrations, and single points in four functionals, in PySCF (7 atoms): 3,062 s on 8 vCPUs (AMD EPYC).", "ωB97X-D3(BJ) relaxation of a complex, its vibrations, and single points in four functionals, in PySCF (7 atoms): 621 s on 8 vCPUs (AMD EPYC).", "CCSD(T) in a triple-zeta basis, and MP2 in that and a quadruple-zeta one, in PySCF (7 atoms): 4,994 s on 32 vCPUs (Intel Xeon).", "CCSD(T) in a triple-zeta basis, and MP2 in that and a quadruple-zeta one, in PySCF, 2 runs (2 to 3 atoms): 56 to 63 s each on 4 vCPUs (AMD EPYC).", "CCSD(T) in a triple-zeta basis, and MP2 in that and a quadruple-zeta one, in PySCF, 2 runs (4 to 5 atoms): 164 to 302 s each on 8 vCPUs (AMD EPYC)."]}